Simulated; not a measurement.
{"formula": "Sc4IrCu3", "space_group": "R-3m", "property": "plasma frequency and Fermi velocity", "method": {"name": "r²SCAN", "program": "The DFT code and BoltzTraP2 26.3.1", "known_error": "In our tests on 28 metals, its plasma frequencies missed the measured ones by 13% in the median and were mostly too high, most of all in the magnets Fe and FeSn, at 1.7 and 2.6 times the measured."}, "notes": ["BoltzTraP2 interpolated the bands from 1248 irreducible k-points. The sums over the Fermi surface are at 300 K, without spin–orbit coupling. The plasma frequency is Drude's, unscreened. All electrons are taken to have one mean free path λ, which isn't calculated. Correlations that make electrons heavier are left out."], "caution": "The crystal's structure or ground state is in some doubt; see the notes after the results.", "structure": {"cell": {"a": 4.566, "c": 22.402}, "sites": [["Sc", "6c", 0, 0, 0.1238], ["Sc", "6c", 0, 0, 0.3741], ["Ir", "3a", 0, 0, 0], ["Cu", "3b", 0, 0, 0.5], ["Cu", "6c", 0, 0, 0.2503]], "relaxed_in": "r²SCAN", "starting_structure": "a guess, made by putting other elements into another crystal's structure, and relaxing or resizing it with learned potentials"}, "values": {"plasma_frequency_eV": 4.39, "rms_fermi_velocity_1e5_m_per_s": 4.18, "resistivity_times_mean_free_path_1e-16_ohm_m2": 11.3, "lowest_plasma_frequency_eV": 4.31, "highest_plasma_frequency_eV": 4.43, "resistivity_times_mean_free_path_along_best_axis_1e-16_ohm_m2": 11.1, "resistivity_times_mean_free_path_along_worst_axis_1e-16_ohm_m2": 11.8}, "ground_state": {"method": "r²SCAN", "program": "dft", "energy_above_hull_meV_per_atom": 0, "magnetic_order": "none"}, "notes_on_the_results": {"notes": ["The plasma frequency is 4.43 eV in the ab plane and 4.31 along c, with a root mean square of 4.39. On their own k-mesh, these sums have 0.71 states per eV and atom at the Fermi level.", "The resistivity times λ is 11.1 × 10⁻¹⁶ Ω m² in the ab plane and 11.8 along c, with a harmonic mean of 11.3.", "The remaining notes are on the crystal's structure and ground state.", "Learned potentials relaxed some other structures of this formula and put them higher, and DFT didn't calculate them, so one may still be lower."]}, "run_times": {"this_property": ["r²SCAN single point with band energies (8 atoms, 392 k-points, bands at 58 k-points): 15 s on 4 vCPUs (AMD EPYC).", "r²SCAN single point with band energies, 6 runs (8 atoms, 392 k-points): from 8 s (bands at 169 k-points) to 21 s (bands at 1,248 k-points) on 16 vCPUs (AMD EPYC), summing to 72 s.", "BoltzTraP2, band interpolation and Boltzmann transport, 4 runs (8 atoms): from 5 s (4 bands, 58 irreducible k-points) to 14 s (5 bands, 1,248 irreducible k-points) on 4 vCPUs (AMD EPYC), summing to 30 s.", "Together these used 22 vCPU-minutes."]}}